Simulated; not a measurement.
{"formula": "Ba2InCmTe5", "space_group": "Cmc2_1", "property": "altermagnetism and spin splitting", "method": {"name": "r²SCAN+rVV10", "program": "dft", "known_error": "Its classing of a given order agreed with a second analysis for all 137 antiferromagnets in our tests, so it is as sure as the calculated order and structure."}, "notes": ["The values leave out spin–orbit coupling.", "The remaining notes are on the crystal's structure and ground state.", "Nearly all the compounds of Cm from which the hull is built are copies of like elements' compounds, so a missing competing phase is likelier than usual.", "Without spin–orbit coupling, a narrow gap in r²SCAN+rVV10 of a compound of Sb, Te, Hg or Tl can be too wide as well as too narrow.", "With spin–orbit coupling a gap in r²SCAN+rVV10 is usually too narrow, so it needn't be nearer the real one than the gap without.", "r²SCAN+rVV10 can choose the wrong magnetic order, or give one to a crystal that really has none."], "caution": "The crystal's structure or ground state is in some doubt; see the notes after the results.", "values": {"is_altermagnet": false, "largest_spin_moment_within_a_sphere_μB": 6.81, "best_other_order_less_best_altermagnet_meV_per_magnetic_atom": -1.6}, "structure": {"cell": {"a": 4.575, "b": 20.319, "c": 14.181}, "sites": [["Ba", "4a", 0, 0.1183, 0], ["Ba", "4a", 0, 0.1293, 0.3656], ["In", "4a", 0, 0.4437, 0.248], ["Cm", "4a", 0, 0.2086, 0.6648], ["Te", "4a", 0, 0.0473, 0.6312], ["Te", "4a", 0, 0.2922, 0.0182], ["Te", "4a", 0, 0.3109, 0.3205], ["Te", "4a", 0, 0.3575, 0.6807], ["Te", "4a", 0, 0.4958, 0.9202]], "relaxed_in": "r²SCAN+rVV10", "starting_structure": "a guess, made by putting other elements into another crystal's structure, with its cell estimated from like compounds, by learned potentials and a fit to DFT's volumes"}, "ground_state": {"method": "r²SCAN+rVV10", "program": "dft", "energy_above_hull_meV_per_atom": 0, "magnetic_order": "antiferromagnetic"}, "notes_on_the_results": {"notes": ["In the calculated order, spins are opposed in all of the Cm–Cm pairs at 4.57 Å. The real crystal's pattern can be another.", "It isn't an altermagnet, since a translation takes one spin's atoms to the other's, which makes the two spins' bands the same at every k-point. Of the orders that were searched, the best altermagnet lies 1.6 meV per Cm higher. That compares the best order of each sort on the structure and k-points of the search's rougher runs, and so leaves out what each gains by relaxing.", "The remaining notes are on the crystal's structure and ground state.", "The ground state's band edges weren't searched for again with spin–orbit coupling, so its gap with that may be too wide."]}}